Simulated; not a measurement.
{"subject": "Segregation of H to the (10-13)[1-210] symmetric tilt boundary of Ru (hcp)", "series": ["Guests at the (10-13)[1-210] symmetric tilt boundary of Ru (hcp), in which the guest changes", "H at the grain boundaries of Ru (hcp), in which the boundary changes", "H at the (10-13)[1-210] symmetric tilt boundary of hcp metals, in which the host changes"], "method": "Plane-wave PAW r²SCAN, at a cutoff of 510 eV, with no spin–orbit coupling, zero-point energy or entropy. The periodic cell has 132 sites and one guest for every 0.67 nm² of the boundary, 8.1 Å from its images. Its size is fixed, and its second boundary, whose atoms are held, is 13.5 Å away. The learned potential PET-MAD proposed forms at the boundary from 62 starts. r²SCAN relaxed 7 of those forms, mostly the likeliest to be lowest. The perfect crystal, in a cell of 96 sites, was searched likewise. The starts had the guest both on sites and in holes, and an atom that it replaces goes to the perfect crystal. A guest beside a vacancy wasn't tried, and a large one may lie lower there. Relaxations ran to 0.015 eV/Å, looser than the program's default, on 6 k-points with a Gaussian smearing of 0.25 eV. Each energy is a single point on 30 k-points, at a smearing of 0.15 eV, with a search for lower electronic states, extrapolated to no smearing. In those the program solves a few k-points and interpolates to the rest, which isn't its default, and the search's trials take a coarser mesh. The other cells' meshes are about as dense. The other methods are such single points on r²SCAN's lowest structures, scaled to their own volume of Ru: PBEsol (480 eV, lengths × 0.9954) and RPBE (480 eV, lengths × 1.0116). Neighbours are an element's atoms up to 1.25 times as far as its nearest. A segregation energy is a form's energy less that of the guest's lowest form in the perfect crystal, so a negative one means that the boundary binds it. Whether the guest would dissolve or precipitate isn't tested.", "known_errors": "In our tests on 14 cases in metals, twice the area moved the lowest segregation energy by 0.04 eV on average (6% of the mean size, and at most 0.20 eV), and the change in the work of separation by 0.05 eV on average (5% of the mean size, and at most 0.39 eV). Harder searches on other potentials found a form over 0.05 eV lower, in the bulk or at the boundary, in none of 40 random cases, and on the faces in 1 of 40.", "lab_check": "This sort missed its lab check, of segregation energies in metals. Differences between guests' enthalpies in one metal were off by 0.43 eV, or 139% of their measured size. The median of three of our higher-energy boundaries stood for a polycrystal. Ours is the lowest site's energy at 0 K, while a measurement is made hot, and averages over many sites.", "clean_boundary": {"method": "r²SCAN", "crystal": "hcp", "disorientation_deg": 62.47, "energy_J_m2": 0.772, "excess_volume_A": 0.11, "work_of_separation_J_m2": 5.85, "roomiest_hole_radius_A": 2.06, "roomiest_hole_radius_in_the_bulk_A": 1.89, "repeat_in_coincidence_cells": 1, "found_by": "A search of 1,768 trials on interatomic potentials, ranked by the learned PET-MAD, varied the grains' slide, the boundary's number of atoms and its repeat, at the crystal's composition. r²SCAN relaxed the lowest candidates, and this is the lowest of those that ended soundly, or the simplest that ties with it."}, "in_the_perfect_crystal": [{"form": "interstitial", "r²SCAN": {"nearest_site_of_the_clean_cell_A": 1.89, "guest_to_neighbours_A": {"Ru": [1.93, 1.93, 1.93, 1.93, 1.93, 1.93]}, "guest_Voronoi_volume_A3": 7.2, "largest_move_of_the_host_A": 0.04, "guest_Bader_charge_e": -0.23}}, {"form": "interstitial", "r²SCAN": {"nearest_site_of_the_clean_cell_A": 1.63, "guest_to_neighbours_A": {"Ru": [1.73, 1.73, 1.74, 1.74]}, "guest_Voronoi_volume_A3": 8.0, "largest_move_of_the_host_A": 0.1, "guest_Bader_charge_e": -0.28, "above_the_lowest_eV": 0.48}}], "at_the_boundary": [{"form": "interstitial, 0.5 Å from the plane", "such_places_per_nm2": 9.0, "r²SCAN": {"nearest_site_of_the_clean_cell_A": 1.89, "guest_to_neighbours_A": {"Ru": [1.92, 1.92, 1.99, 2.02, 2.02]}, "guest_Voronoi_volume_A3": 8.5, "largest_move_of_the_host_A": 0.04, "guest_Bader_charge_e": -0.2, "segregation_energy_eV": -0.24}}, {"form": "interstitial, 1.7 Å from the plane", "such_places_per_nm2": 9.0, "r²SCAN": {"nearest_site_of_the_clean_cell_A": 1.87, "guest_to_neighbours_A": {"Ru": [1.92, 1.92, 1.92, 1.93, 1.94, 2.06]}, "guest_Voronoi_volume_A3": 7.4, "largest_move_of_the_host_A": 0.07, "guest_Bader_charge_e": -0.23, "segregation_energy_eV": -0.04}}, {"form": "interstitial, on the plane", "such_places_per_nm2": 4.5, "r²SCAN": {"nearest_site_of_the_clean_cell_A": 1.84, "guest_to_neighbours_A": {"Ru": [1.9, 1.94, 1.94, 1.94, 1.94, 1.98]}, "guest_Voronoi_volume_A3": 7.3, "largest_move_of_the_host_A": 0.06, "guest_Bader_charge_e": -0.23, "segregation_energy_eV": -0.02}}, {"form": "interstitial, 3.6 Å from the plane", "such_places_per_nm2": 9.0, "r²SCAN": {"nearest_site_of_the_clean_cell_A": 1.87, "guest_to_neighbours_A": {"Ru": [1.92, 1.93, 1.93, 1.94, 1.96, 1.97]}, "guest_Voronoi_volume_A3": 7.3, "largest_move_of_the_host_A": 0.05, "guest_Bader_charge_e": -0.23, "segregation_energy_eV": -0.02}}, {"form": "in place of Ru, 0.5 Å from the plane", "such_places_per_nm2": 9.0, "r²SCAN": {"site_without_the_guest": {"neighbours": "11 Ru at a mean 2.65 Å", "Voronoi_volume_A3": 13.8}, "guest_off_that_site_A": 1.13, "guest_to_neighbours_A": {"Ru": [1.86, 1.86, 1.86]}, "guest_Voronoi_volume_A3": 12.3, "largest_move_of_the_host_A": 0.11, "guest_Bader_charge_e": -0.21, "segregation_energy_eV": 1.51}}], "lowest_form": {"segregation_energy_eV": {"r²SCAN": -0.24, "PBEsol": -0.26, "RPBE": -0.22}, "agreement": "The methods agree on the sign. In r²SCAN, PBEsol and RPBE the boundary binds the guest. They span 0.04 eV, or 15% of the largest."}, "cohesion": {"method": "The cell is parted at the weakest cut that was found for the clean boundary (others may be as weak) by 13 Å of vacuum, with a dipole correction, and relaxed. The change in the work of separation is the guest's energy on the faces less that in its lowest form at the boundary (Rice and Wang's measure), so a positive one strengthens it and a negative one embrittles it. This is ideal brittle parting, with no plasticity, and it matters only as far as the guest gathers there. r²SCAN relaxed 3 of the potential's forms on the faces.", "lab_check": "This sort passed its lab check, of the sign of a guest's effect on cohesion in metals. Most of those measurements are loose, and the size of the change is unchecked.", "doubts": ["Some of these results are doubtful; see the notes after them."], "with_the_guest_in_its_lowest_form_on_or_just_under_either_face": {"form": "added, 1.0 Å beyond the outermost plane of a face", "r²SCAN": {"guest_to_neighbours_A": {"Ru": [1.8, 1.8]}, "largest_move_of_the_host_A": 0.05, "guest_Bader_charge_e": -0.3, "change_in_work_function_eV": 0.16, "segregation_energy_eV": -0.94}, "change_in_work_of_separation_eV_per_guest": {"r²SCAN": -0.7, "PBEsol": -0.58, "RPBE": -0.65}, "at_this_coverage": {"r²SCAN": {"J_m2": -0.17, "percent_of_the_clean_work": -2.9}}, "agreement": "The methods agree on the sign. In r²SCAN, PBEsol and RPBE it lowers the work of separation of the boundary. They span 0.12 eV, or 17% of the largest."}, "with_the_guest_left_where_that_cut_finds_it": "the same form", "notes_on_the_results": {"doubts": ["In r²SCAN, on the faces, the cell without the guest is magnetic, which may be an artefact."]}}, "structure": {"about": "The lowest form at the boundary, relaxed in r²SCAN, in Å, from the guest outwards. The boundary is normal to z.", "cell": [[8.112, 0.0, 0.0], [4.056, 8.217, 0.0], [0.0, 0.0, 26.949]], "atoms": "H 0.00 0.00 0.00; Ru 1.37 -1.23 -0.54; Ru -1.37 -1.23 -0.54; Ru 0.00 -0.76 1.83; Ru 1.37 1.28 0.74; Ru -1.37 1.28 0.74; Ru -1.36 1.27 -1.80; Ru 1.36 1.27 -1.80; Ru 0.00 -0.75 -2.87; Ru 0.00 -3.16 0.80; Ru 0.00 3.22 -0.53; Ru -2.71 -0.75 1.80; Ru 2.71 -0.75 1.80; Ru 0.00 -3.16 -1.86; Ru 0.00 3.02 2.09; Ru -1.35 0.99 3.32; Ru 1.36 0.99 3.32; Ru -2.70 -0.75 -2.86; Ru 2.71 -0.75 -2.86; Ru 2.70 3.22 -0.53; Ru -2.70 -3.16 0.81; Ru -4.06 -1.22 -0.53; Ru 4.06 1.26 0.73; Ru -1.35 -2.77 3.05; Ru 1.35 -2.77 3.05; Ru 0.00 3.01 -3.15; Ru -2.71 -3.16 -1.86; Ru 2.71 3.01 2.10; Ru 0.00 -1.01 4.48; Ru 4.06 1.26 -1.79; Ru -1.35 0.99 -4.38; Ru 1.35 0.99 -4.38; Ru 2.71 3.01 -3.15; Ru -1.35 -2.77 -4.11; Ru 1.35 -2.77 -4.11; Ru 2.70 -1.01 4.48; Ru -2.71 -1.01 4.48; Ru 4.06 0.99 3.32; Ru 0.00 -1.01 -5.53; Ru -1.35 3.44 4.30; Ru 1.35 3.44 4.30; Ru 0.00 1.44 5.51; Ru -4.06 -2.77 3.05; Ru 4.06 0.99 -4.37; Ru 2.70 -1.01 -5.53; Ru -2.70 -1.01 -5.53; Ru -2.70 1.44 5.51; Ru 2.71 1.44 5.51; Ru -5.41 -3.16 0.81; Ru 5.42 3.22 -0.53; Ru -4.05 -2.77 -4.11; Ru -1.35 3.44 -5.35; Ru 1.35 3.44 -5.35; Ru -5.41 -3.16 -1.86; Ru 5.41 3.01 2.10; Ru -1.35 -3.00 5.70; Ru 1.35 -3.00 5.70; Ru 0.00 1.44 -6.57; Ru 4.06 3.44 4.30; Ru -1.35 -0.56 6.72; Ru 1.35 -0.56 6.72; Ru 5.41 3.01 -3.15; Ru -2.70 1.44 -6.57; Ru 2.71 1.44 -6.57; Ru -1.35 -3.00 -6.76; Ru 1.35 -3.00 -6.76; Ru 4.06 3.44 -5.35; Ru -4.06 -3.00 5.70; Ru -1.35 3.22 6.92; Ru 1.35 3.22 6.92; Ru -4.06 -0.56 6.72; Ru -1.35 -0.56 -7.78; Ru 1.35 -0.56 -7.78; Ru 0.00 1.21 8.13; Ru 0.00 -2.55 7.95; Ru -4.06 -3.00 -6.76; Ru 4.06 3.22 6.92; Ru -2.70 1.21 8.13; Ru 2.70 1.21 8.13; Ru 1.35 3.22 -7.97; Ru -1.35 3.22 -7.97; Ru -2.70 -2.55 7.95; Ru 2.71 -2.55 7.95; Ru -4.06 -0.56 -7.78; Ru 0.00 1.21 -9.19; Ru 0.00 -2.55 -9.01; Ru -1.35 -0.79 9.37; Ru 1.35 -0.79 9.37; Ru 4.06 3.22 -7.97; Ru 2.70 1.21 -9.19; Ru -2.70 1.21 -9.19; Ru -2.70 -2.55 -9.01; Ru 2.71 -2.55 -9.01; Ru 0.00 3.67 9.11; Ru 2.70 3.67 9.11; Ru -4.06 -0.79 9.37; Ru -1.35 1.65 10.33; Ru 1.35 1.65 10.33; Ru 1.35 -0.79 -10.43; Ru -1.35 -0.79 -10.43; Ru 0.00 3.67 -10.17; Ru 0.00 -2.81 10.62; Ru 2.71 3.67 -10.16; Ru 5.41 3.67 9.11; Ru 4.06 1.65 10.33; Ru -4.06 -0.79 -10.43; Ru -2.71 -2.81 10.62; Ru -1.35 1.65 -11.39; Ru 1.35 1.65 -11.39; Ru 0.00 -0.41 11.61; Ru -2.70 -0.41 11.61; Ru 2.70 -0.41 11.61; Ru 0.00 -2.81 -11.68; Ru 5.41 3.67 -10.16; Ru 0.00 3.40 11.69; Ru 4.06 1.65 -11.39; Ru -5.41 -2.81 10.62; Ru -2.71 -2.81 -11.68; Ru 2.70 3.40 11.69; Ru 0.00 -0.41 -12.67; Ru -2.70 -0.41 -12.67; Ru 2.70 -0.41 -12.67; Ru -1.35 1.42 12.95; Ru 1.35 1.42 12.95; Ru -5.41 -2.81 -11.68; Ru 0.00 3.40 -12.75; Ru -1.35 -2.34 12.95; Ru 1.35 -2.34 12.95; Ru 5.41 3.40 11.69; Ru 2.70 3.40 -12.75; Ru 4.06 1.42 12.95; Ru -4.06 -2.34 12.95; Ru 5.41 3.40 -12.75"}, "run_times": ["relaxations with the learned potential PET-MAD, which propose the guest's sites, 3 runs (96 to 132 atoms): 67 to 270 s each on 16 vCPUs (AMD EPYC).", "r²SCAN relaxation, 13 runs (96 to 133 atoms): 80 to 899 s each on 8 vCPUs (AMD EPYC, Intel Xeon).", "r²SCAN single point, with a search for lower electronic states, in the DFT code, 3 runs (96 to 97 atoms): 664 to 956 s each on 8 vCPUs (AMD EPYC).", "PBEsol stresses of the perfect crystal, for its lattice, in the DFT code (2 atoms): 13 s on 16 vCPUs (AMD EPYC).", "PBEsol single point, with a search for lower electronic states, in the DFT code, 2 runs (96 to 97 atoms): 562 to 578 s each on 8 vCPUs (AMD EPYC).", "RPBE stresses of the perfect crystal, for its lattice, in the DFT code (2 atoms): 13 s on 16 vCPUs (AMD EPYC).", "RPBE single point, with a search for lower electronic states, in the DFT code, 2 runs (96 to 97 atoms): 537 to 588 s each on 8 vCPUs (AMD EPYC, Intel Xeon).", "r²SCAN single point, with a search for lower electronic states, in the DFT code, 4 runs (132 to 133 atoms): 58 to 362 s each on one H200.", "r²SCAN single point, with a search for lower electronic states, in the DFT code, 5 runs (132 to 133 atoms): 760 to 1,478 s each on 16 vCPUs (AMD EPYC, Intel Xeon).", "PBEsol single point, with a search for lower electronic states, in the DFT code (133 atoms): 698 s on 16 vCPUs (AMD EPYC).", "PBEsol single point, with a search for lower electronic states, in the DFT code, 3 runs (132 to 133 atoms): 25 to 49 s each on one H200.", "RPBE single point, with a search for lower electronic states, in the DFT code (133 atoms): 621 s on 16 vCPUs (AMD EPYC).", "RPBE single point, with a search for lower electronic states, in the DFT code, 3 runs (132 to 133 atoms): 30 to 55 s each on one H200.", "r²SCAN relaxation, 2 runs (132 atoms): 15 to 16 s each on one H200.", "r²SCAN relaxation, 3 runs (133 atoms): 316 to 355 s each on 16 vCPUs (AMD EPYC, Intel Xeon)."]}